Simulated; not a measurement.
{"material": "P-6m2 ZrTe(11-20) on C222₁ Y₃TaO₇(110)", "family": "metals on semiconductors and insulators", "design": {"substrate": "Y3TaO7", "film": "ZrTe", "fit": 1}, "method": "One abrupt interface between two stoichiometric slabs in vacuum, at 0 K, with the film strained to the substrate. Indices are on the axes of each space group's standard setting. Each crystal was relaxed beforehand in r²SCAN+rVV10 in VASP. The learned potential PET-MAD ranked its faces and endings, and with D3 chose the arrangement, and but for magnetic metals and some other magnets set the film's thinning and inner displacements and each slab's far face, which DFT holds as they are. r²SCAN+rVV10 in our DFT code (PAW, 480 eV, dipole correction) relaxed up to 6 Å on each side of the interface, and the same atoms of each slab alone, for up to three pairs of endings. The values are those of the pair with the highest work of separation less the cost of its two cuts, which is the potential's less what the bare slabs gain in DFT. Band edges are those of the unstrained bulk crystals in HSE06, plus any spin–orbit shift from r²SCAN in VASP, lined up by the atoms' potentials in each slab's middle, and followed to the interface along any field there.", "check_against_measurements": {"summary": "The barriers were compared with published measurements on 249 pairs, whatever face was measured and with a pair's two barriers related by its measured gap, and were 0.45 eV off for electrons and 0.53 for holes (root mean square), with the largest misses on wide gaps. Their differences between two substrates under one metal beat predicting none, though for electrons only narrowly without the gaps of over 5 eV, but those between two metals on one substrate didn't: they were 0.44 eV off against 0.38, though 70% of those measured at 0.2 eV or more had the right sign. The works were compared with those of 62 pairs, mostly from liquid drops on ceramics or glass and then raised by 28% (the median by which the solid metals' calculated surface energies exceed their liquids' measured surface tensions), and were 0.76 J/m² too high on average, most of all on nitrides, SiC and diamond, and their differences were worse than predicting none (1.04 against 0.54 J/m²). The dipole is unchecked. Where two metals' barriers were calculated to differ by 0.65 eV or more, the measured difference was typically a third of that, so a ranking of metals is the calculation's, and may not hold in real contacts. The 25 electron barriers that were calculated at 0.6 eV or less, with 1.5 eV or more for holes, were 0.5 eV too low on average. About a fifth of the library was added after this comparison: most of its magnets, ordered alloys and semimetals, every crystal of over 24 atoms, and those with Pr, Nd or a noble gas. Eleven electron barriers with those metals, seven of them Cr's, were then 0.77 eV off, or 0.43 without Cr on BN, which was 2.2 eV too low. Three more were stopped unfinished.", "properties": {"electron barrier": {"bar": "missed, with an error in a change of substrate of 0.63 eV, against a bar of 0.40 and 1.31 for predicting no change", "least_change_taken_as_resolved": "0.65 eV"}, "hole barrier": {"bar": "missed, with an error in a change of substrate of 0.80 eV, against a bar of 0.40 and 1.71 for predicting no change", "least_change_taken_as_resolved": "0.8 eV"}}, "failed": {"a barrier's change between two metals on one substrate": "an error of 0.44 eV, against a bar of 0.40 and 0.38 for predicting no change", "work of separation": "an error in a change of 1.04 J/m², against a bar of 0.45 and 0.54 for predicting no change"}}, "known_limit": "Against measurements of liquid metals on crystals with a gap, this method's works of separation did worse than predicting no change. They are those of ideal, clean faces, and can be many times the measured ones, above all on diamond, SiC and nitrides.", "warnings": ["Nothing tests how far the two crystals would react in time, or whether this interface could be grown. Other faces, endings or oxygen contents can give very different values."], "caution": "Some of these results are doubtful; see the notes after them.", "substrate": {"formula": "Y3TaO7", "space_group": "C222_1", "lattice_lengths_A": [7.451, 10.467, 7.424], "face": "(110)", "cells_in_the_ending": 1, "outer_planes_before_relaxing": "O₃, Y₂ at 0.9 Å, Y₂ at 1.2 Å, O₃ at 1.9 Å (the cut goes through a plane of O₄, and leaves it partly filled, with O₃)", "on_the_relaxed_bare_face": "each element's outermost atom lies at a depth of 0.0 Å for O, 0.7 Å for Y and 4.0 Å for Ta", "hse06_gap_eV": 5.07, "r2scan_rvv10_gap_without_spin_orbit_coupling_eV": 4.06, "spin_orbit_coupling_included": true, "bare_ionisation_energy_eV": 7.1, "bare_electron_affinity_eV": 2.03}, "film": {"formula": "ZrTe", "space_group": "P-6m2", "lattice_lengths_A": [3.785, 3.785, 3.873], "face": "(11-20)", "cells_in_the_ending": 1, "outer_planes_before_relaxing": "ZrTe, ZrTe at 1.9 Å", "on_the_relaxed_bare_face": "each element's outermost atom lies at a depth of 0.0 Å for Te and 0.8 Å for Zr", "note": "The lattice lengths are the unstrained crystal's, and the bare levels the strained film's.", "bare_work_function_eV": 3.69}, "fit": "2 cells of ZrTe(11-20) on 1 of Y₃TaO₇(110), with [1-100] along [1-10], in 47.7 Å² and 94 atoms; the film is strained by −2.0% and −4.2% in the plane and +3.4% along its normal", "values": {"electron_barrier_eV": 0.4, "hole_barrier_eV": 4.67, "work_of_separation_J_per_m2": 1.62, "shortest_distance_across_A": 2.03, "interface_dipole_eV": 1.26}, "standard_errors": {}, "definitions": {"electron_barrier_eV": "The substrate's conduction edge less the Fermi level.", "hole_barrier_eV": "The Fermi level less the substrate's valence edge.", "work_of_separation_J_per_m2": "The energy to part the interface into two relaxed slabs, with the film still strained.", "shortest_distance_across_A": "The shortest distance between an atom of the substrate and one of the film.", "interface_dipole_eV": "How far joining raises the film's levels against the substrate's, from where a common vacuum level puts them."}, "search": ["the learned potential PET-MAD, with D3's dispersion, relaxed 32 placings of 2 pairs of endings, and has a work of separation of 1.77 J/m² for this one", "Y₃TaO₇ ends, before relaxing and in one cell of its face, in O₃, Y₂ at 0.9 Å, Y₂ at 1.2 Å, O₃ at 1.9 Å (the cut goes through a plane of O₄, and leaves it partly filled, with O₃)", "ZrTe ends, before relaxing and in one cell of its face, in ZrTe, ZrTe at 1.9 Å"], "other_endings": ["in the same DFT with Y₃TaO₇ ending in O, O₃ at 1.5 Å, Y₂Ta₂ at 1.9 Å, O₃ at 2.3 Å (the cut goes through a plane of O₂, and leaves it partly filled, with O), which ranks 0.10 J/m² behind: electron barrier 1.51 eV, hole barrier 3.56 eV, dipole −0.59 eV and work of separation 1.52 J/m², with a bare ionisation energy of 7.84 eV for Y₃TaO₇ and Zr–O nearest across (its joined cell's furthest atom, of O, moved 0.36 Å)"], "bonding": "shortest distance across 2.03 Å (Zr–O, the film's atom first); contacts within 1.17 times their covalent radii and 0.7 Å of both atoms' shortest: Zr–O 4.2 per nm² at 2.03–2.10 Å, Te–Y 8.4 per nm² at 3.18–3.56 Å", "structure": {"cell_A": [[6.424, 0.0, 0.0], [0.0, 7.424, 0.0], [0.0, 0.0, 46.08]], "symbols": "O O O O Ta Y Y Ta O O O O O O O Y Y Y Y O O O O O O O Ta Y Y Ta O O O O O O O Y Y Y Y O O O O O O O Ta Y Y Ta O O O O O O O Y Y Y Y O O O Zr Te Zr Te Zr Te Zr Te Zr Te Zr Te Zr Te Zr Te Zr Te Zr Te Zr Te Zr Te Zr Te Zr Te", "substrate_atoms": 66, "positions_from_the_learned_potential_A": [[3.73, 2.91, 7.07], [6.21, 7.15, 8.23], [3.83, 5.58, 8.34], [6.27, 4.0, 8.24], [4.36, 3.65, 8.54], [0.97, 1.96, 8.68], [1.39, 5.59, 8.68], [4.41, 7.37, 8.86], [2.57, 0.38, 8.51], [5.03, 1.82, 9.21], [2.39, 3.6, 9.29], [4.41, 7.16, 10.71], [4.54, 3.87, 10.74], [1.07, 1.75, 10.81], [1.11, 5.65, 10.86], [5.36, 1.85, 11.53], [2.41, 3.73, 11.53], [2.11, 7.42, 11.98], [5.49, 5.47, 11.94], [3.31, 1.87, 12.55], [3.4, 5.57, 12.61], [6.32, 0.19, 12.81], [6.19, 3.4, 12.91], [1.99, 7.24, 14.31], [5.91, 5.57, 14.39], [1.94, 4.02, 14.46], [0.06, 3.71, 14.79], [3.05, 1.91, 14.8], [3.49, 5.62, 14.8], [0.05, 0.0, 14.81], [4.6, 0.31, 15.14], [0.63, 1.86, 15.21], [4.55, 3.52, 15.3], [0.35, 7.12, 16.69], [0.22, 3.9, 16.79], [3.14, 1.86, 16.99], [3.22, 5.57, 17.05], [1.03, 1.8, 17.63], [4.43, 3.71, 17.68], [4.21, 0.0, 17.99], [1.19, 5.51, 18.05], [5.42, 1.86, 18.62], [5.5, 5.57, 18.68], [2.0, 0.19, 18.88], [1.87, 3.4, 18.98], [4.06, 7.19, 20.46], [1.61, 5.57, 20.49], [4.07, 3.96, 20.45], [2.2, 3.69, 20.84], [5.14, 1.92, 20.85], [5.59, 5.54, 20.83], [2.15, 0.0, 20.84], [0.22, 0.27, 21.3], [2.75, 1.84, 21.32], [0.3, 3.46, 21.31], [2.28, 7.14, 22.81], [2.39, 3.91, 22.91], [5.21, 2.14, 23.06], [5.33, 5.36, 23.03], [3.21, 1.68, 23.75], [0.22, 3.7, 23.67], [6.39, 7.42, 23.68], [3.33, 5.65, 24.08], [1.07, 1.72, 24.74], [0.98, 5.62, 24.87], [4.43, 0.05, 24.39], [1.37, 1.73, 38.17], [3.42, 3.58, 39.01], [4.09, 1.73, 36.74], [6.33, 3.58, 36.6], [0.97, 1.73, 34.65], [3.14, 3.58, 34.7], [4.14, 1.73, 32.72], [6.32, 3.58, 32.72], [0.95, 1.71, 30.78], [3.11, 3.59, 30.77], [4.16, 1.75, 28.83], [6.37, 3.57, 28.85], [1.09, 1.88, 26.82], [3.49, 3.58, 26.54], [1.37, 5.44, 38.17], [3.42, 7.3, 39.01], [4.09, 5.44, 36.74], [6.33, 7.3, 36.6], [0.97, 5.44, 34.65], [3.14, 7.3, 34.7], [4.14, 5.44, 32.72], [6.32, 7.3, 32.72], [0.94, 5.46, 30.78], [3.14, 7.29, 30.76], [4.18, 5.41, 28.84], [6.37, 7.31, 28.71], [1.08, 5.32, 26.86], [3.14, 7.28, 26.94]], "relaxed_positions_A": [[3.73, 2.91, 7.07], [6.21, 7.15, 8.23], [3.83, 5.58, 8.34], [6.27, 4.0, 8.24], [4.36, 3.65, 8.54], [0.97, 1.96, 8.68], [1.39, 5.59, 8.68], [4.41, 7.37, 8.86], [2.57, 0.38, 8.51], [5.03, 1.82, 9.21], [2.39, 3.6, 9.29], [4.41, 7.16, 10.71], [4.54, 3.87, 10.74], [1.07, 1.75, 10.81], [1.11, 5.65, 10.86], [5.36, 1.85, 11.53], [2.41, 3.73, 11.53], [2.11, 7.42, 11.98], [5.49, 5.47, 11.94], [3.31, 1.87, 12.55], [3.4, 5.57, 12.61], [6.32, 0.19, 12.81], [6.19, 3.4, 12.91], [1.99, 7.24, 14.31], [5.91, 5.57, 14.39], [1.94, 4.02, 14.46], [0.06, 3.71, 14.79], [3.05, 1.91, 14.8], [3.49, 5.62, 14.8], [0.05, 0.0, 14.81], [4.6, 0.31, 15.14], [0.63, 1.86, 15.21], [4.55, 3.52, 15.3], [0.35, 7.12, 16.69], [0.22, 3.9, 16.79], [3.14, 1.86, 16.99], [3.22, 5.57, 17.05], [1.03, 1.8, 17.63], [4.43, 3.71, 17.68], [4.21, 0.0, 17.99], [1.19, 5.51, 18.05], [5.42, 1.86, 18.62], [5.5, 5.57, 18.68], [2.0, 0.19, 18.88], [1.87, 3.4, 18.98], [4.07, 7.2, 20.42], [1.6, 5.57, 20.48], [4.07, 3.95, 20.4], [2.2, 3.7, 20.87], [5.12, 1.92, 20.87], [5.59, 5.53, 20.84], [2.16, -0.0, 20.88], [0.23, 0.27, 21.29], [2.73, 1.84, 21.31], [0.29, 3.46, 21.28], [2.32, 7.11, 22.8], [2.4, 3.94, 22.88], [5.17, 2.17, 23.04], [5.32, 5.36, 23.01], [3.23, 1.67, 23.84], [0.22, 3.7, 23.68], [6.41, 7.4, 23.67], [3.35, 5.64, 24.15], [1.04, 1.73, 24.68], [0.99, 5.62, 24.82], [4.46, 0.04, 24.38], [1.44, 1.73, 38.18], [3.48, 3.59, 39.02], [4.16, 1.73, 36.75], [6.39, 3.59, 36.61], [1.03, 1.73, 34.66], [3.21, 3.59, 34.71], [4.21, 1.73, 32.73], [6.39, 3.59, 32.73], [1.0, 1.72, 30.77], [3.18, 3.59, 30.76], [4.21, 1.75, 28.79], [6.41, 3.58, 28.84], [1.02, 1.88, 26.77], [3.46, 3.56, 26.55], [1.44, 5.44, 38.18], [3.48, 7.3, 39.02], [4.16, 5.44, 36.75], [6.39, 7.3, 36.61], [1.03, 5.44, 34.66], [3.21, 7.3, 34.71], [4.21, 5.44, 32.73], [6.39, 7.3, 32.73], [1.0, 5.46, 30.76], [3.2, 7.3, 30.76], [4.22, 5.43, 28.79], [6.41, 7.31, 28.73], [1.03, 5.33, 26.82], [3.14, 7.31, 26.92]], "largest_force_eV_per_A": 0.031}, "notes_on_the_results": {"warnings": ["Y₃TaO₇'s bare levels, and so the dipole, are those of its partly filled plane, and may be far from a real surface's. So may the line-up, where the crystals hardly bond."]}, "run_times": ["structure search with the learned potential PET-MAD and D3 (94 atoms): 392 s on 16 vCPUs (AMD EPYC).", "r²SCAN+rVV10 potentials and edges of a bulk crystal in our DFT code (22 atoms): 15 s on 16 vCPUs (AMD EPYC).", "HSE06 band edges of a bulk crystal in our DFT code (22 atoms): 13 s on 60 vCPUs (AMD EPYC).", "r²SCAN+rVV10 relaxation of a slab in our DFT code, 5 runs (28 to 94 atoms): 50 to 339 s each on 16 vCPUs (AMD EPYC).", "r²SCAN+rVV10 single point of a slab in our DFT code, 5 runs (28 to 94 atoms): 31 to 160 s each on 16 vCPUs (AMD EPYC)."]}